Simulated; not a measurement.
{"reaction": "CoCl2 + SiH(CH3)3 → CoHCl + SiCl(CH3)3", "what": "Exchange of ligands in the gas: Cl on Co changes places with H on the Si of SiH(CH3)3.", "about": "One reaction of two uncharged molecules in the gas. The first is a precursor for atomic layer or chemical vapour deposition, a fragment of one or the product of its earlier exchanges, and the other a co-reactant, etchant, by-product or radical that it may meet. Such reactions run where doses overlap, and are only analogues of those on a surface. The reaction was listed by rule, so the same pair may react faster in another way, and its molecules may never have been made. Each is taken as a monomer, though some, such as BH3 and many of Al's, dimerise. Formulas show which atoms are joined, and no multiple bonds.", "method": {"program": "PySCF 2.15.1, in Gaussian basis sets with density fitting. Elements beyond Kr have scalar-relativistic core potentials, and lighter ones no relativity.", "search": "The learned potential OrbMol-v2 searched each molecule's shapes, conformers and spins. It sought the path from random guesses with the bonds half made, and by drawing the free molecules together, and followed each saddle down on both sides. Isomers of one complex are taken to interconvert freely.", "structures": "The lowest few forms of each molecule and the lowest path's saddles were relaxed in ωB97X-D3(BJ), in def2-TZVP with def2-SVP on C and H. So were that path's intermediates, and the reactants' complex and the deepest one where the potential binds them by over 34 kJ/mol, in one whole spin. That functional also gave the harmonic vibrations (by finite differences), the dipoles, the Mayer bond orders and the Hirshfeld charges, whose free atoms are spherical, spin-restricted Hartree–Fock ones.", "energies": "Single points on those structures in def2-TZVPD, with no counterpoise correction. ωB97M-V is the main method, and each molecule has the spin that is lowest in it. Open shells are unrestricted, and so is a singlet saddle, pair's complex or molecule with a partly filled d shell, where ωB97X-D3(BJ) finds that lower. Those states were tested for stability only in that functional, from which the others start. The d⁰ molecules of Cr, Ru and Os were tested too, unless a doubt says otherwise, but are taken as open shells only where all four functionals prefer that by 8 kJ/mol or more, since exact exchange favours it. Other singlet molecules are restricted and untested. r²SCAN has no exact exchange, and usually puts barriers too low. Spin–orbit coupling is left out, but for the levels of free O, OH and halogen atoms, which are from separate first-order PBE0 runs in our DFT code.", "CCSD(T)": "On restricted Hartree–Fock orbitals with a frozen core, in def2-TZVPP, plus MP2's change on going to def2-QZVPP. It isn't extrapolated to a complete basis. Transition metals' outer s and p shells, and the d shells of Ga to Br and In to I, are correlated in these valence bases with no counterpoise correction, which overbinds their saddles and complexes (by up to 26 kJ/mol, or 39%, in a few tests in MP2).", "thermal_terms": "Ideal gases at 1 bar, of rigid rotors with unscaled harmonic vibrations, each in one conformer. The entropy of modes under about 100 cm⁻¹ is damped by Grimme's formula. All the methods share these terms.", "rates": "Transition-state theory from the free reactants over each saddle, with Eckart's tunnelling. That is in series with their meeting, as hard spheres 5 Å across, and with the products' parting, by detailed balance with such a meeting (or for a single product, with its falling apart at kT/h). They're forward rates, in the limit of high pressure, with any complex in a steady state. An error of 10 kJ/mol changes one eightfold at 300 °C. The shared entropies' error can be tenfold too, and isn't in the spread."}, "known_errors": ["Against measurements on small molecules, ωB97M-V missed three of our five marks. Its reaction enthalpies are off by 7 kJ/mol on average (8%) in 27 cases with no transition metal, which passed, and by 20 (24%) in 14 with one, which missed. Its 16 rates of abstraction are off threefold on average, which passed. Its 12 other rates are off twentyfold, and their changes between like cases by 106%, which missed. The worst are its only two of transition metals: Ti(NMe2)4 with NH3 is ten million times too slow, for no known reason, and Fe(CO)4 with H2, which changes spin, 20,000 times too fast. Its 20 activation energies are off by 7 kJ/mol (42%), which missed. In that order CCSD(T), which lacks that Ti case, is off by 6%, 16%, elevenfold, eightfold and 21%. Four more cases have no calculated rate. Nearly all the rates are of silanes and germanes, and none is of Mo, W, Ru, Rh or Ir, nor of an exchange between centres, a silylation, an addition to an oxo or a transfer of O.", "In 47 random cases with a rate, most of them small, a separate search from other random starts gave one over ten times higher in 1 (2%), by 300,000 times, and over ten times lower in 2.", "DFT refines only the potential's lowest saddle for a stage, unless that fails. "], "molecules": {"CoCl2": {"spin": "quartet", "reacting_bonds": ["Co–Cl 2.09 Å, order 1.13"], "charges_e": ["Co +0.44"], "dipole_D": 0.0, "symmetry_number": 2}, "SiH(CH3)3": {"spin": "singlet", "reacting_bonds": ["Si–H 1.49 Å, order 0.94"], "charges_e": ["Si +0.36"], "dipole_D": 0.64, "symmetry_number": 3}, "CoHCl": {"spin": "quartet", "reacting_bonds": ["Co–H 1.57 Å, order 0.96"], "charges_e": ["Co +0.47"], "dipole_D": 1.79, "symmetry_number": 1}, "SiCl(CH3)3": {"spin": "singlet", "reacting_bonds": ["Si–Cl 2.08 Å, order 1.09"], "charges_e": ["Si +0.39"], "dipole_D": 2.32, "symmetry_number": 3}}, "reaction_enthalpy_at_298_K_kJ_mol": {"ωB97M-V": 40.1, "PW6B95-D3(BJ)": 43.8, "PBE0-D3(BJ)": 38.7, "r²SCAN-D4": 51.2, "CCSD(T)": 44.5, "range": "12.5 kJ/mol, 29% of their mean size", "signs": "agree"}, "of_which_zero_point_kJ_mol": -5.6, "reaction_entropy_at_298_K_J_mol_K": 4.1, "ωB97M-V_reaction_free_energy_at_1_bar_kJ_mol": {"100 °C": 38.0, "200 °C": 36.7, "300 °C": 35.1, "400 °C": 33.4}, "paths": [{"whole_spin": "quartet", "tries": 128, "path": "The lowest found. A lower one may exist.", "stages": [{"saddle_between": "the reactants' complex and the products' complex, by descents on the potential, whose saddle is like this one", "imaginary_mode_cm-1": "160i", "enthalpy_over_the_free_reactants_at_298_K_kJ_mol": {"ωB97M-V": 45.8, "PW6B95-D3(BJ)": 43.2, "PBE0-D3(BJ)": 36.7, "r²SCAN-D4": 33.1, "range": "12.7 kJ/mol, 32% of their mean size", "signs": "agree"}, "of_which_zero_point_kJ_mol": 0.8, "entropy_at_298_K_J_mol_K": -144.6, "parting": ["Co–Cl 2.24 Å, order 0.65", "Si–H 1.77 Å, order 0.40"], "forming": ["Co–H 1.63 Å, order 0.55", "Si–Cl 2.47 Å, order 0.49"], "other_bonds_between_the_two": ["Co–Si 2.96 Å, order 0.19"], "charge_on_the_first_reactants_atoms_e": -0.08, "spin_on_them": 2.88, "structure_Å": "Co 0.00 0.00 0.00; Cl 1.47 -1.18 -1.20; Cl -0.80 0.36 1.94; C 1.41 -0.81 -4.13; H 1.15 -0.48 -5.16; H 2.47 -0.56 -3.95; H 1.30 -1.90 -4.08; Si 0.27 0.09 -2.95; H -0.46 0.64 -1.43; C 0.67 1.90 -3.18; H 0.92 2.10 -4.24; H -0.15 2.56 -2.87; H 1.56 2.16 -2.58; C -1.45 -0.52 -3.37; H -1.53 -0.69 -4.46; H -1.63 -1.49 -2.87; H -2.23 0.18 -3.05"}], "lowest_complexes_found": [{"what": "the reactants' complex", "enthalpy_over_the_free_reactants_at_298_K_kJ_mol": {"ωB97M-V": -52.4, "PW6B95-D3(BJ)": -57.3, "PBE0-D3(BJ)": -60.9, "r²SCAN-D4": -61.0, "range": "8.6 kJ/mol, 15% of their mean size", "signs": "agree"}, "entropy_at_298_K_J_mol_K": -124.1, "parting": ["Co–Cl 2.16 Å, order 0.96", "Si–H 1.55 Å, order 0.63"], "forming": ["Co–H 1.78 Å, order 0.32", "Si–Cl 3.80 Å, order 0.00"], "other_bonds_between_the_two": ["Co–Si 2.73 Å, order 0.24"], "charge_on_the_first_reactants_atoms_e": -0.23, "spin_on_them": 2.9}]}], "rates": {"°C": [100, 200, 300, 400], "log10_rate_constant_cm3_per_molecule_and_s": {"ωB97M-V": [-20.5, -19.0, -18.1, -17.4], "PW6B95-D3(BJ)": [-20.1, -18.7, -17.8, -17.2], "PBE0-D3(BJ)": [-19.2, -18.0, -17.2, -16.7], "r²SCAN-D4": [-18.7, -17.6, -16.9, -16.4], "range": [1.8, 1.4, 1.2, 1.0]}, "ωB97M-V_log10_chance_per_collision": [-11.0, -9.6, -8.7, -8.0], "ωB97M-V_limited_at_300_°C_by": "a saddle", "ωB97M-V_tunnelling_factor_at_the_highest_saddle": [1.0, 1.0, 1.0, 1.0]}, "run_times": ["search over shapes, conformers and spins, with the learned potential OrbMol-v2, 4 runs (3 to 14 atoms): 10 to 29 s each on 4 vCPUs (AMD EPYC, Intel Xeon).", "ωB97X-D3(BJ) relaxations and vibrations, and single points in four functionals, in PySCF, 2 runs (3 atoms): 158 to 1,022 s each on 16 vCPUs (AMD EPYC).", "ωB97X-D3(BJ) relaxations and vibrations, and single points in four functionals, in PySCF (14 atoms): 213 s on 4 vCPUs (AMD EPYC).", "ωB97X-D3(BJ) relaxations and vibrations, and single points in four functionals, in PySCF (14 atoms): 279 s on 8 vCPUs (Intel Xeon).", "search for a reaction's path, with the learned potential OrbMol-v2, 2 runs (17 atoms): 448 to 544 s each on 16 vCPUs (AMD EPYC).", "ωB97X-D3(BJ) saddle search and vibrations, and single points in four functionals, in PySCF (17 atoms): 3,333 s on 8 vCPUs (AMD EPYC).", "ωB97X-D3(BJ) relaxation of a complex, its vibrations, and single points in four functionals, in PySCF (17 atoms): 3,800 s on 8 vCPUs (AMD EPYC).", "CCSD(T) in a triple-zeta basis, and MP2 in that and a quadruple-zeta one, in PySCF, 2 runs (3 to 14 atoms): 379 to 525 s each on 8 vCPUs (AMD EPYC, Intel Xeon).", "CCSD(T) in a triple-zeta basis, and MP2 in that and a quadruple-zeta one, in PySCF (3 atoms): 112 s on 4 vCPUs (Intel Xeon).", "CCSD(T) in a triple-zeta basis, and MP2 in that and a quadruple-zeta one, in PySCF (14 atoms): 504 s on 16 vCPUs (AMD EPYC)."]}